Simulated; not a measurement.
{"series": "In clusters on bare NiSi(010), in the setting Pnma, whose b is the shortest axis", "what_changes": "the number of atoms", "about": "These values are gathered from the members' own records, and the series may have further members that aren't given here. A pair of members is compared in the methods that have both. The methods disagree on it if two put it in opposite orders, each by more than any stated margin, and it's otherwise too close to tell if one is within that margin. Signs are counted likewise. A percentage is null where the mean size is within the margin. Agreement between methods doesn't show that they're right.", "quantities": [{"quantity": "binding of the last atom, against a lone adatom, in eV", "methods_and_checks": ["Slab DFT in our DFT code, on the lowest flat and heaped clusters that a search with learned potentials and DFT found. Each semilocal method relaxed those, and any hybrid's or VASP's values are single points. A positive binding is a gain. One that breaks or much stretches a bond of the slab counts as reacted, and is used only where no other was found, or where most clusters react. A cluster is heaped if an atom sits on top of others, or stands over 1.2 Å above one and clearly further from the slab, so an upright one counts. Any other is called flat, and can be tilted, puckered or even three-dimensional. Either may be a saddle. This method missed our own marks against measurements. In r²SCAN+rVV10, dimers' binding on metals had a median error of 47% (0.09 eV; always guessing the measured median gives 34%), too strong in 6 of 14, with the right sign in 10 of 11 changes over 0.1 eV. Lone atoms' binding, nearly all on metals, had a median error of 26% (0.53 eV; always guessing the measured median gives 15%), too strong in 21 of 26, with the right sign in 48 of 62 changes over 0.1 eV. Whether the flat cluster of six is the lower gave the observed wetting in 50 of 59 pairs, and wrongly said 'wets' in 9 and 'does not wet' in 0, while guessing that metals alone are wetted gets 50. No nitride, silica or passivated face was among these. The search can miss a form's lowest cluster, and the slab, its mesh or a sheet's cell can be too small. A search of twice the effort from another seed, on 25 random pairs whose surface mostly stays intact, ended over 0.1 eV lower for 8 of 129 structures and as much higher for 1 (by at most 1.2 eV, or 11% of that one's binding against free atoms). It found 6 forms that the first hadn't, and missed 3. With a denser mesh (and a metal one layer thicker) or a wider sheet, the binding per atom of 12 clusters of four against free atoms moved by at most 0.09 eV (2%). Heaped less flat moved by at most 0.11 eV (10% of its mean size), but for one case whose new search missed the lowest heap, by 2.0 eV."], "members": [{"member": "2 atoms", "r²SCAN+rVV10": -0.13, "RPBE": -0.14}, {"member": "3 atoms", "r²SCAN+rVV10": -0.1, "RPBE": -0.09}, {"member": "4 atoms", "note": "Its own record lists doubts.", "r²SCAN+rVV10": -0.5, "RPBE": -0.38}], "agreement": {"margin": 0.05, "RPBE against r²SCAN+rVV10": {"on_each_member's_sign": {"agree": 3, "disagree": 0}, "on_each_pair's_order": {"agree": 2, "disagree": 0, "too_close_to_tell": 1}, "mean_difference": 0.04, "mean_absolute_difference_as_percent_of_the_mean_size": 19.2, "mean_absolute_difference_in_changes_between_members_as_percent_of_their_mean_size": 32.5}}}]}